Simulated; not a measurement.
{"property": "the segregation of a surface solute to a step, and its effect on the step's energy", "crystal": "hcp Ru", "terrace": "(0001)", "step": "the B step (close-packed, with a triangular microfacet)", "guest": "Au", "series": ["Solutes at the B step (close-packed, with a triangular microfacet) on Ru(0001), by the guest", "Au as a solute at steps, by the surface and its step"], "method": "Plane-wave PAW DFT in VASP 6.6.1, in r²SCAN+rVV10, PBEsol and RPBE, with the datasets Ru and Au (made for PBE), a cutoff of 400 eV and 0.3 eV of first-order Methfessel–Paxton smearing, from which the energies are extrapolated to none. In rVV10, b is 11.95. PBEsol relaxed the atoms, keeping their symmetry, until no force passed 0.018 eV/Å, with rough real-space projectors and 5 k-points in the whole zone. Each method's energy is a single point on that structure, stretched to the method's own bulk lattice, on 9 k-points in PBEsol and as dense a mesh in the others. The runs have no spin. There is no spin–orbit, zero-point or thermal term. No reconstruction was tried, though some real faces and edges have one. The slab is a (01-19) vicinal face of 138 atoms, about 5 layers thick with its lowest 69 atoms held, whose terraces are 10.5 Å wide on average, between A and B steps in turn. It has one guest in each 8.1 Å along the steps. All sites share that cell and k-mesh, and the single points have a dipole correction.", "definitions": "The guest took the place of one Ru atom in the top layer: in the terrace's middle, in the step's edge, or in its foot, which is the lower terrace's first bare row. It was also added against the step, where the next row would begin, and in each sort of hollow in the terrace's middle. Those slabs have one more Ru atom, which is counted at the bulk metal's energy, as if it came from a kink. Deeper sites, kinks and pairs of guests weren't tried, and any of them may lie lower. The binding is the lowest energy in the terrace's middle less the lowest at the step, so a positive one means that the guest gathers at steps. The ratio of occupancies is the Boltzmann factor of that alone, for dilute guests in equilibrium. The change in the step's energy is for moving one guest from the terraces to each 8.1 Å of step. Distances are PBEsol's, with the edge and the terrace's plane taken at the unrelaxed sites, and neighbours' coordinates are along the step, across it towards the lower terrace, and up from the terrace. A change in the work function is from the clean slab's, is converged only to about 0.04 eV, and is left out where a run's density hadn't settled enough for that.", "known_errors": "This method missed our check against 30 observations of whether a guest gathers at steps, which asked it to beat always guessing steps. The sign of r²SCAN+rVV10's binding was right in 27 of the 29 that it was run on, and PBEsol's and RPBE's in 28 of 30, exactly as many as by that guess. Every wrong sign was that of a binding within about 0.06 eV of zero, and r²SCAN+rVV10's for Fe in Pt compared unlike magnetic states. The test is weak: only two of the observed guests stay on terraces, several were seen as rows and not as single atoms, and it doesn't test the binding's size. Those counts are for our usual k-mesh. On a denser one, r²SCAN+rVV10's binding of S on Cu(100) goes from just under zero to 0.02 eV, which makes that sign wrong too. The cell's size is the largest numerical error that we found. In PBEsol tests of guests on Cu, Mo and Ru, terraces about 1.5 times as wide moved the binding by 0.01 to 0.12 eV, which is 5 to 40% of those over 0.1 eV. From five to seven layers, that of Cu in Mo ranged from 0.30 to 0.35 eV. From five to eight, that of In in Cu fell from 0.13 to 0.09 eV, though on a denser k-mesh only from 0.11 to 0.10. Denser meshes moved four guests' bindings by at most 0.02 eV (17%), but that of S on a thinner slab of Cu(100) from 0.03 to 0.06 eV. For 40 guests on Cu and Ag that we chose for their sensitivity to the mesh, one 1.4 times as dense each way as our usual one moved the bindings by a median of 0.03 eV and by at most 0.05 eV, and those over 0.1 eV by 4 to 30%. On Al, a mesh 1.7 times as dense each way as our usual one moved them by up to 0.05 eV, which took that of Ag from 0.25 to 0.20 eV (20%). Relaxing in each method moved those of In and O on Cu, which have no spin, by under 0.01 eV (5%). In r²SCAN+rVV10 it lowered that of Mo in Cu, whose moment differs between methods, by 0.03 eV (19%). Randomly moved starts found no lower site in four cases.", "binding_to_the_step_eV": {"r²SCAN+rVV10": 0.15, "PBEsol": 0.18, "RPBE": 0.2}, "agreement": "The methods agree on its sign, and their range is 30% of their mean.", "energies_relative_to_that_in_the_terrace_eV": {"in the edge": {"r²SCAN+rVV10": -0.15, "PBEsol": -0.18, "RPBE": -0.2}, "in the foot": {"r²SCAN+rVV10": 1.11, "PBEsol": 1.07, "RPBE": 1.07}, "added against the step": {"r²SCAN+rVV10": 0.04, "PBEsol": 0.03, "RPBE": -0.12}, "added on the terrace": {"r²SCAN+rVV10": 0.59, "PBEsol": 0.64, "RPBE": 0.23}}, "lowest_at_the_step": {"r²SCAN+rVV10": "in the edge", "PBEsol": "in the edge", "RPBE": "in the edge"}, "check_of_the_k_mesh": "On the relaxations' mesh, which is about 1.5 times as coarse each way, PBEsol's binding changes by +13 meV (7%), and its energies relative to the terrace by up to 45 meV. The values' own mesh usually errs by much less.", "log10_of_the_ratio_of_the_best_step_site's_occupancy_to_the_best_terrace_site's": {"25 °C": {"r²SCAN+rVV10": 2.5, "PBEsol": 3.1, "RPBE": 3.4}, "200 °C": {"r²SCAN+rVV10": 1.6, "PBEsol": 2.0, "RPBE": 2.1}, "400 °C": {"r²SCAN+rVV10": 1.1, "PBEsol": 1.4, "RPBE": 1.5}}, "change_in_the_step's_energy_at_this_coverage_meV_per_ang": {"r²SCAN+rVV10": -18, "PBEsol": -23, "RPBE": -24}, "clean_A_and_B_steps_mean_energy_from_thicker_slabs_meV_per_ang": {"r²SCAN+rVV10": 229, "PBEsol": 230, "RPBE": 187}, "sites": [{"site": 1, "place": "in the terrace", "nearest_atoms": "6 Ru of the terrace at 2.76 to 2.77 Å and 3 Ru beneath the surface at 2.83 to 2.84 Å", "above_the_terrace's_plane_ang": 0.23, "energy_relative_to_that_in_the_terrace_eV": {"r²SCAN+rVV10": 0.0, "PBEsol": 0.0, "RPBE": 0.0}, "neighbours_from_the_guest_ang": ["Ru 1.38 -2.38 -0.29", "Ru -1.38 -2.38 -0.29", "Ru 1.37 2.38 -0.33", "Ru -1.37 2.38 -0.33", "Ru 2.76 -0.01 -0.30", "Ru -2.76 -0.01 -0.30", "Ru 0.00 -1.55 -2.37", "Ru 1.34 0.77 -2.39", "Ru -1.34 0.77 -2.39"]}, {"site": 2, "place": "in the edge", "nearest_atoms": "1 Ru beneath the surface at 2.75 Å, 2 Ru of the foot at 2.75 Å, 2 Ru of the terrace at 2.76 Å and 2 Ru of the edge at 2.77 Å", "beyond_the_edge_ang": 0.0, "above_the_edge_ang": 0.12, "energy_relative_to_that_in_the_terrace_eV": {"r²SCAN+rVV10": -0.15, "PBEsol": -0.18, "RPBE": -0.2}, "neighbours_from_the_guest_ang": ["Ru 0.00 -1.55 -2.27", "Ru 1.34 0.81 -2.26", "Ru -1.34 0.81 -2.26", "Ru 1.38 -2.39 -0.19", "Ru -1.38 -2.39 -0.19", "Ru 2.75 -0.12 -0.24", "Ru -2.75 -0.12 -0.24"]}, {"site": 3, "place": "in the foot", "nearest_atoms": "2 Ru of the edge at 2.65 Å, 2 Ru of the terrace at 2.71 Å, 5 Ru beneath the surface at 2.72 to 2.83 Å and 2 Ru of the foot at 2.74 Å", "beyond_the_edge_ang": 0.89, "above_the_edge_ang": -1.96, "energy_relative_to_that_in_the_terrace_eV": {"r²SCAN+rVV10": 1.11, "PBEsol": 1.07, "RPBE": 1.07}, "neighbours_from_the_guest_ang": ["Ru -1.42 -1.09 1.95", "Ru 1.42 -1.09 1.95", "Ru -1.39 2.32 -0.19", "Ru 1.39 2.32 -0.19", "Ru 0.00 1.46 -2.29", "Ru 2.74 -0.09 -0.09", "Ru -2.74 -0.09 -0.09", "Ru -1.35 -0.87 -2.30", "Ru 1.35 -0.87 -2.30", "Ru -1.36 -2.48 -0.15", "Ru 1.36 -2.48 -0.15"]}, {"site": 4, "place": "added against the step", "nearest_atoms": "1 Ru of the foot at 2.67 Å, 2 Ru of the terrace at 2.74 Å and 2 Ru of the edge at 2.77 Å", "beyond_the_edge_ang": 2.31, "above_the_edge_ang": 0.05, "energy_relative_to_that_in_the_terrace_eV": {"r²SCAN+rVV10": 0.04, "PBEsol": 0.03, "RPBE": -0.12}, "neighbours_from_the_guest_ang": ["Ru 0.00 -1.53 -2.19", "Ru 1.37 0.83 -2.22", "Ru -1.37 0.83 -2.22", "Ru 1.36 -2.41 -0.14", "Ru -1.36 -2.41 -0.14"]}, {"site": 5, "place": "added on the terrace, in an fcc hollow", "nearest_atoms": "3 Ru of the terrace at 2.67 Å", "above_the_terrace's_plane_ang": 2.11, "energy_relative_to_that_in_the_terrace_eV": {"r²SCAN+rVV10": 0.59, "PBEsol": 0.64, "RPBE": 0.23}, "neighbours_from_the_guest_ang": ["Ru 0.00 -1.56 -2.17", "Ru -1.36 0.78 -2.17", "Ru 1.36 0.78 -2.17"]}, {"site": 6, "place": "added on the terrace, in an hcp hollow", "nearest_atoms": "3 Ru of the terrace at 2.66 to 2.67 Å", "above_the_terrace's_plane_ang": 2.1, "energy_above_this_place's_lowest_in_the_relaxations_eV": {"PBEsol": 0.01}}], "clean_slab_in_PBEsol": {"work_function_eV": 4.86, "atom_of_the_terrace": {"neighbours_within_3.1_ang": 9, "filled_d_states'_centre_relative_to_the_Fermi_level_eV": -2.71}, "atom_of_the_foot": {"neighbours_within_3.1_ang": 11, "filled_d_states'_centre_relative_to_the_Fermi_level_eV": -3.09}, "atom_of_the_edge": {"neighbours_within_3.1_ang": 7, "filled_d_states'_centre_relative_to_the_Fermi_level_eV": -2.6}}, "bulk_lattices_ang": {"r²SCAN+rVV10": {"a": 2.701, "c": 4.253}, "PBEsol": {"a": 2.687, "c": 4.235}, "RPBE": {"a": 2.728, "c": 4.299}}, "doubts": ["Some of these results are doubtful; see the notes after them."], "notes_on_the_results": {"doubts": ["The single points leave forces of up to 0.36 eV/Å in RPBE, so relaxing further in that method would change the energy more than usual."]}, "run_times": ["r²SCAN+rVV10 fit of a bulk lattice, in VASP (2 atoms): 517 s on 16 vCPUs (AMD EPYC).", "PBEsol fit of a bulk lattice, in VASP (2 atoms): 189 s on 16 vCPUs (AMD EPYC).", "RPBE fit of a bulk lattice, in VASP (2 atoms): 158 s on 16 vCPUs (AMD EPYC).", "PBEsol relaxation of a slab, in VASP, 10 runs (46 to 139 atoms): 730 to 3,990 s each on 32 vCPUs (AMD EPYC).", "PBEsol single point of a slab, in VASP, 10 runs (138 to 139 atoms): 1,707 to 4,052 s each on 32 vCPUs (AMD EPYC, Intel Xeon).", "r²SCAN+rVV10 single point of a slab, in VASP, 8 runs (138 to 139 atoms): 2,293 to 5,056 s each on 32 vCPUs (AMD EPYC, Intel Xeon).", "RPBE single point of a slab, in VASP, 8 runs (138 to 139 atoms): 1,399 to 2,875 s each on 32 vCPUs (AMD EPYC, Intel Xeon)."]}